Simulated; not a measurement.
{"material": "amorphous Al₆₅Sc₂₉Si₆ oxide", "family": "silicate, aluminate and oxynitride glasses", "design": {"Al": 65, "Mg": 0, "Sr": 0, "La": 0, "Y": 0, "Sc": 29, "Ta": 0, "Ti": 0, "nitrogen": 0}, "nominal_atomic_percent": {"Al": 25.69, "Sc": 11.46, "Si": 2.37, "O": 60.47}, "method": "One small cell of this glass, which a learned potential quenched from the melt. r²SCAN in the DFT code relaxed the atoms without spin, in a cell whose volume the potential had set, and HSE06 was run on the result. A gap lies between a cell's highest filled and lowest empty levels at Γ, so tail and defect states count. The formation energy is from the elements' crystals and O₂ and N₂ molecules, with no correction. The quench is many orders of magnitude faster than any real melt's, and the glass has no hydrogen or pores, so a deposited film may be denser or lighter. This composition may crystallise or unmix when it is really melted.", "check_against_measurements": "None of these values has been checked against measurements.", "atoms_in_the_cell": {"Al": 21, "O": 49, "Sc": 9, "Si": 2}, "shows_crystalline_order": false, "formation_energy_ev_per_atom": -3.272, "r2scan_gap_ev": 4.415, "hse06_gap_ev": 5.524, "relaxation": {"converged": true, "steps": 8, "energy_change_ev": -0.092, "largest_force_left_ev_per_angstrom": 0.019}, "structure_from_the_learned_potential": {"cubic_cell_side_angstrom": 9.867, "positions_angstrom": {"Al": [[2.255, 1.989, 6.005], [0.596, 6.161, 7.914], [3.667, 7.271, 3.345], [0.688, 7.311, 4.83], [5.036, 8.389, 6.0], [4.178, 4.153, 4.569], [6.504, 0.433, 2.364], [4.068, 5.842, 0.63], [8.75, 5.358, 4.157], [3.508, 0.692, 0.735], [0.52, 0.853, 0.995], [7.175, 2.491, 9.795], [4.564, 5.83, 7.617], [6.338, 4.171, 5.992], [9.776, 2.734, 8.215], [1.784, 5.145, 2.829], [7.741, 6.427, 6.536], [5.318, 1.499, 5.244], [4.131, 2.912, 8.675], [6.763, 1.091, 7.49], [0.005, 0.35, 6.346]], "O": [[2.003, 7.912, 3.642], [0.563, 4.426, 8.38], [1.573, 7.129, 9.028], [3.973, 7.432, 7.012], [3.416, 9.389, 9.256], [7.922, 4.877, 5.658], [1.264, 2.24, 4.403], [8.184, 2.012, 8.438], [6.366, 2.465, 6.301], [9.857, 9.254, 4.768], [7.56, 8.777, 2.662], [1.215, 3.588, 2.218], [4.746, 8.137, 4.318], [7.701, 5.98, 2.78], [3.054, 2.519, 7.427], [3.79, 2.394, 4.83], [0.646, 5.62, 4.049], [5.874, 3.981, 4.135], [3.358, 2.39, 0.349], [3.871, 7.408, 1.583], [9.794, 9.236, 0.404], [9.751, 1.279, 2.566], [7.039, 1.926, 1.587], [0.515, 2.003, 6.759], [7.48, 7.429, 0.497], [3.351, 5.425, 3.641], [9.772, 7.21, 1.951], [5.728, 2.247, 8.814], [8.744, 7.069, 5.014], [6.661, 7.764, 6.216], [8.725, 6.688, 8.006], [6.763, 9.581, 8.77], [0.369, 9.212, 7.704], [5.248, 0.219, 6.489], [5.041, 0.119, 1.431], [8.783, 3.63, 3.48], [0.624, 2.18, 9.753], [2.191, 0.177, 5.841], [5.483, 4.944, 1.205], [7.804, 4.075, 0.364], [6.42, 5.346, 7.543], [2.094, 0.199, 1.703], [2.299, 5.552, 1.175], [8.081, 0.29, 6.433], [4.554, 4.786, 6.151], [3.729, 4.696, 8.908], [6.344, 0.715, 4.059], [5.059, 6.71, 9.207], [1.265, 6.92, 6.452]], "Sc": [[1.597, 0.121, 3.827], [1.842, 3.824, 0.123], [6.865, 3.991, 2.356], [2.294, 8.56, 7.606], [1.549, 7.861, 1.007], [8.606, 8.709, 8.787], [6.898, 5.659, 9.528], [5.287, 8.63, 9.744], [7.707, 8.972, 4.83]], "Si": [[0.238, 2.722, 3.227], [8.171, 7.374, 1.995]]}}, "structure_relaxed_by_dft": {"cubic_cell_side_angstrom": 9.867, "positions_angstrom": {"Al": [[2.258, 1.991, 6.025], [0.608, 6.155, 7.912], [3.646, 7.263, 3.359], [0.694, 7.286, 4.84], [5.039, 8.393, 5.996], [4.177, 4.169, 4.57], [6.499, 0.412, 2.348], [4.064, 5.853, 0.65], [8.751, 5.354, 4.154], [3.51, 0.693, 0.752], [0.533, 0.845, 1.001], [7.175, 2.477, 9.789], [4.586, 5.848, 7.639], [6.331, 4.182, 5.99], [9.789, 2.73, 8.222], [1.765, 5.135, 2.808], [7.74, 6.44, 6.526], [5.315, 1.514, 5.232], [4.142, 2.901, 8.681], [6.747, 1.099, 7.48], [9.824, 0.388, 6.351]], "O": [[1.993, 7.91, 3.686], [0.581, 4.423, 8.396], [1.558, 7.168, 9.02], [4.006, 7.475, 7.072], [3.389, 9.436, 9.23], [7.911, 4.892, 5.654], [1.238, 2.216, 4.408], [8.199, 2.001, 8.445], [6.349, 2.476, 6.302], [9.847, 9.273, 4.798], [7.579, 8.769, 2.649], [1.205, 3.567, 2.222], [4.736, 8.107, 4.328], [7.727, 5.98, 2.771], [3.022, 2.515, 7.474], [3.78, 2.422, 4.859], [0.652, 5.587, 4.067], [5.863, 3.958, 4.121], [3.388, 2.4, 0.377], [3.777, 7.414, 1.592], [9.808, 9.223, 0.418], [9.739, 1.276, 2.56], [7.014, 1.921, 1.583], [0.513, 2.017, 6.754], [7.56, 7.4, 0.481], [3.332, 5.408, 3.624], [9.813, 7.204, 1.986], [5.729, 2.21, 8.813], [8.764, 7.069, 5.01], [6.673, 7.777, 6.18], [8.754, 6.701, 7.967], [6.79, 9.555, 8.735], [0.361, 9.247, 7.692], [5.239, 0.228, 6.471], [5.057, 0.078, 1.381], [8.773, 3.621, 3.483], [0.657, 2.162, 9.747], [2.221, 0.187, 5.822], [5.484, 4.964, 1.24], [7.777, 4.068, 0.37], [6.426, 5.369, 7.554], [2.099, 0.2, 1.718], [2.289, 5.516, 1.153], [8.049, 0.312, 6.4], [4.564, 4.822, 6.143], [3.762, 4.691, 8.915], [6.317, 0.695, 4.043], [5.066, 6.721, 9.252], [1.296, 6.92, 6.46]], "Sc": [[1.576, 0.116, 3.863], [1.865, 3.786, 0.12], [6.863, 3.986, 2.341], [2.27, 8.572, 7.577], [1.556, 7.871, 1.006], [8.633, 8.686, 8.783], [6.886, 5.656, 9.553], [5.236, 8.672, 9.63], [7.702, 8.975, 4.821]], "Si": [[0.222, 2.709, 3.234], [8.205, 7.373, 1.987]]}}, "run_times": ["a learned potential's quench at 7 K/ps in LAMMPS, 4 melts to a run, 4 runs (397 to 400 atoms): 3,712 to 4,148 s each on 4 vCPUs (AMD EPYC).", "a learned potential's quench of 6 small cells in LAMMPS (81 atoms): 359 s on 4 vCPUs (AMD EPYC).", "r²SCAN relaxation, 6 runs (81 atoms): 47 to 76 s each on 16 vCPUs (Intel Xeon).", "r²SCAN single point, 6 runs (81 atoms): 9 to 11 s each on 16 vCPUs (Intel Xeon).", "HSE06 single point, 6 runs (81 atoms): 21 to 34 s each on 16 vCPUs (Intel Xeon)."]}